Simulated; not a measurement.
{"formula": "Gd2(CO3)3", "space_group": "I2_13", "property": "orbital make-up of the electronic states", "method": {"name": "r²SCAN, with Löwdin's projections of the states", "program": "our DFT code", "known_error": "In our tests on 61 crystals, our DFT code and VASP agreed within 0.05 eV on a centre and 1 point on a share nine times in ten, but another choice of orbitals often changes a share by 10 to 60% of itself, and typically moves a centre by 0.1 eV, or by 0.3 for an early metal's d and 0.7 for a metal's p."}, "notes": ["Our DFT code projects the states on free atoms' orbitals, made orthogonal by Löwdin's method, and our own script averages over energy, so counts and shares are approximate.", "A shell's centre is the mean energy of the middle 80% of its filled states, over all its element's atoms, and its marks are the means around their 10% and 90% points. Its count includes its share of the bonds, so a formally empty shell has one too.", "What a shell has below the lowest energy that is counted, as in the 2s bands of N, O and F, is left out, so its count can be short.", "r²SCAN puts Gd's filled 4f states about 3 eV too high, and its empty ones too low.", "Energies are from the valence-band top, and states are counted down to −12 eV. A shell may have gaps between its marks, so its centre is a mean and needn't be a level. Weight in a distant band can pull a mark far out, and the centre too.", "The shares of the highest filled and the lowest empty state are means over any states that are degenerate with them. Those within 0.3 eV can differ, since a flatter band nearby can outweigh that state.", "The rest of the states lies in shells that aren't named, such as most elements' outer s, or in no orbital, as between the atoms. Most metals' empty p shells aren't projected on, so their neighbours' counts and shares take in part of that weight.", "The d shell of Gd is wide enough to take in part of the neighbours' states, so its weight in the filled states can be too high.", "These states are calculated without spin–orbit coupling, which would split Gd 4f.", "The remaining notes are on the crystal's structure and ground state.", "The gap in r²SCAN is typically 20 to 30% too narrow, by our tests.", "r²SCAN can choose the wrong magnetic order, or give one to a crystal that really has none."], "caution": "The crystal's structure or ground state is in some doubt; see the notes after the results.", "structure": {"cell": {"a": 9.224}, "sites": [["Gd", "8a", 0.0272, 0.0272, 0.0272], ["C", "12b", 0.335, 0, 0.25], ["O", "12b", 0.4744, 0, 0.25], ["O", "24c", -0.0046, 0.129, 0.2681]], "relaxed_in": "r²SCAN", "starting_structure": "a guess, made by putting other elements into another crystal's structure, and relaxing or resizing it with learned potentials"}, "values": {"filled_shells": {"Gd 5d": {"electrons_per_atom": 1.1, "centre_eV": -3.04, "lower_mark_eV": -6.9, "upper_mark_eV": -0.4}, "Gd 4f": {"electrons_per_atom": 7.1, "centre_eV": -2.27, "lower_mark_eV": -2.5, "upper_mark_eV": -1.9}, "C 2p": {"electrons_per_atom": 1.4, "centre_eV": -5.29, "lower_mark_eV": -6.1, "upper_mark_eV": -4.8}, "O 2p": {"electrons_per_atom": 4.7, "centre_eV": -2.56, "lower_mark_eV": -6.5, "upper_mark_eV": -0.4}}, "shares_within_0.3_eV_of_the_valence_band_top_percent": {"O 2p": 90, "Gd 5d": 4, "Gd 4f": 4, "the rest": 2}, "shares_within_0.3_eV_of_the_conduction_band_bottom_percent": {"Gd 4f": 98, "O 2p": 1, "Gd 5d": 1, "the rest": 1}, "shares_of_the_highest_filled_state_percent": {"O 2p": 93, "Gd 5d": 3, "Gd 4f": 2, "the rest": 2}, "shares_of_the_lowest_empty_state_percent": {"Gd 4f": 97, "C 2p": 1, "O 2p": 1, "the rest": 1}, "other_spins_edge_below_the_valence_band_top_eV": 0.01, "other_spins_edge_above_the_conduction_band_bottom_eV": 1.39, "top_and_bottom_have_opposite_spins": true}, "ground_state": {"method": "r²SCAN", "program": "our DFT code", "energy_above_hull_meV_per_atom": 0, "magnetic_order": "ferromagnetic", "kind_of_order_is_decided_in_this_method": false}, "notes_on_the_results": {"notes": ["The remaining notes are on the crystal's structure and ground state.", "The magnetic order is undecided, since the lowest states are too close to rank with confidence."]}, "run_times": {"this_property": ["Our DFT code, r²SCAN single point with density of states (28 atoms, 4×4×4 k-mesh, 9×9×9 k-mesh for the density of states, spin-polarised): 2.5 min on 16 vCPUs (Intel Xeon)."]}}